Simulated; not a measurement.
{"reaction": "RuCl3I + HI → RuCl2I2 + HCl", "what": "Protolysis in the gas: the I of HI takes the place of Cl on Ru, and that leaves with its H.", "about": "One reaction of two uncharged molecules in the gas. The first is a precursor for atomic layer or chemical vapour deposition, a fragment of one or the product of its earlier exchanges, and the other a co-reactant, etchant, by-product or radical that it may meet. Such reactions run where doses overlap, and are only analogues of those on a surface. The reaction was listed by rule, so the same pair may react faster in another way, and its molecules may never have been made. Each is taken as a monomer, though some, such as BH3 and many of Al's, dimerise. Formulas show which atoms are joined, and no multiple bonds.", "method": {"program": "PySCF 2.15.1, in Gaussian basis sets with density fitting. Elements beyond Kr have scalar-relativistic core potentials, and lighter ones no relativity.", "search": "The learned potential OrbMol-v2 searched each molecule's shapes, conformers and spins. It sought the path from random guesses with the bonds half made, and by drawing the free molecules together, and followed each saddle down on both sides. Isomers of one complex are taken to interconvert freely.", "structures": "The lowest few forms of each molecule and the lowest path's saddles were relaxed in ωB97X-D3(BJ), in def2-TZVP with def2-SVP on C and H. So were that path's intermediates, and the reactants' complex and the deepest one where the potential binds them by over 34 kJ/mol, in one whole spin. That functional also gave the harmonic vibrations (by finite differences), the dipoles, the Mayer bond orders and the Hirshfeld charges, whose free atoms are spherical, spin-restricted Hartree–Fock ones.", "energies": "Single points on those structures in def2-TZVPD, with no counterpoise correction. ωB97M-V is the main method, and each molecule has the spin that is lowest in it. Open shells are unrestricted, and so is a singlet saddle, pair's complex or molecule with a partly filled d shell, where ωB97X-D3(BJ) finds that lower. Those states were tested for stability only in that functional, from which the others start. The d⁰ molecules of Cr, Ru and Os were tested too, unless a doubt says otherwise, but are taken as open shells only where all four functionals prefer that by 8 kJ/mol or more, since exact exchange favours it. Other singlet molecules are restricted and untested. r²SCAN has no exact exchange, and usually puts barriers too low. Spin–orbit coupling is left out, but for the levels of free O, OH and halogen atoms, which are from separate first-order PBE0 runs in our DFT code.", "CCSD(T)": "On restricted Hartree–Fock orbitals with a frozen core, in def2-TZVPP, plus MP2's change on going to def2-QZVPP. It isn't extrapolated to a complete basis. Transition metals' outer s and p shells, and the d shells of Ga to Br and In to I, are correlated in these valence bases with no counterpoise correction, which overbinds their saddles and complexes (by up to 26 kJ/mol, or 39%, in a few tests in MP2).", "thermal_terms": "Ideal gases at 1 bar, of rigid rotors with unscaled harmonic vibrations, each in one conformer. The entropy of modes under about 100 cm⁻¹ is damped by Grimme's formula. All the methods share these terms."}, "known_errors": ["Against measurements on small molecules, ωB97M-V missed three of our five marks. Its reaction enthalpies are off by 7 kJ/mol on average (8%) in 27 cases with no transition metal, which passed, and by 20 (24%) in 14 with one, which missed. Its 16 rates of abstraction are off threefold on average, which passed. Its 12 other rates are off twentyfold, and their changes between like cases by 106%, which missed. The worst are its only two of transition metals: Ti(NMe2)4 with NH3 is ten million times too slow, for no known reason, and Fe(CO)4 with H2, which changes spin, 20,000 times too fast. Its 20 activation energies are off by 7 kJ/mol (42%), which missed. In that order CCSD(T), which lacks that Ti case, is off by 6%, 16%, elevenfold, eightfold and 21%. Four more cases have no calculated rate. Nearly all the rates are of silanes and germanes, and none is of Mo, W, Ru, Rh or Ir, nor of an exchange between centres, a silylation, an addition to an oxo or a transfer of O.", "In 47 random cases with a rate, most of them small, a separate search from other random starts gave one over ten times higher in 1 (2%), by 300,000 times, and over ten times lower in 2.", "DFT refines only the potential's lowest saddle for a stage, unless that fails. "], "molecules": {"RuCl3I": {"spin": "singlet", "other_spins_over_it_kJ_mol": {"triplet": {"ωB97M-V": 22.6, "PW6B95-D3(BJ)": 20.1, "PBE0-D3(BJ)": 14.7, "r²SCAN-D4": 13.2}, "quintet": {"ωB97M-V": 29.8, "PW6B95-D3(BJ)": 24.9, "PBE0-D3(BJ)": 11.2, "r²SCAN-D4": -5.4}}, "reacting_bonds": ["Ru–Cl 2.16 Å, order 1.09"], "charges_e": ["Ru +0.44"], "dipole_D": 0.63, "symmetry_number": 3}, "HI": {"spin": "singlet", "reacting_bonds": ["H–I 1.61 Å, order 0.99"], "dipole_D": 0.51, "symmetry_number": 1}, "RuCl2I2": {"spin": "singlet", "other_spins_over_it_kJ_mol": {"triplet": {"ωB97M-V": 10.5, "PW6B95-D3(BJ)": 10.3, "PBE0-D3(BJ)": 5.8, "r²SCAN-D4": 7.4}, "quintet": {"ωB97M-V": 30.4, "PW6B95-D3(BJ)": 25.2, "PBE0-D3(BJ)": 12.2, "r²SCAN-D4": -2.6}}, "reacting_bonds": ["Ru–I 2.46 Å, order 1.24"], "charges_e": ["Ru +0.36"], "dipole_D": 0.95, "symmetry_number": 2}, "HCl": {"spin": "singlet", "reacting_bonds": ["H–Cl 1.28 Å, order 0.99"], "dipole_D": 1.26, "symmetry_number": 1}}, "reaction_enthalpy_at_298_K_kJ_mol": {"ωB97M-V": -32.7, "PW6B95-D3(BJ)": -41.5, "PBE0-D3(BJ)": -40.8, "r²SCAN-D4": -36.4, "CCSD(T)": -48.0, "range": "15.3 kJ/mol, 38% of their mean size", "signs": "agree"}, "of_which_zero_point_kJ_mol": 2.2, "reaction_entropy_at_298_K_J_mol_K": -2.4, "ωB97M-V_reaction_free_energy_at_1_bar_kJ_mol": {"100 °C": -31.6, "200 °C": -31.1, "300 °C": -30.5, "400 °C": -29.8}, "paths": [{"whole_spin": "singlet", "tries": 192, "path": "The lowest found, which DFT didn't confirm whole, so it has no rate. A lower one may exist.", "stages": [{"no_saddle_in_DFT": "The potential has one between the reactants' complex and the products' complex. DFT converged one from it, but its descents didn't reach those minima.", "electronic_energy_of_the_potentials_saddle_over_the_free_reactants_kJ_mol": {"ωB97M-V": 44.7, "PW6B95-D3(BJ)": 28.7, "PBE0-D3(BJ)": 18.7, "r²SCAN-D4": 20.5, "range": "26.0 kJ/mol, 92% of their mean size", "signs": "agree"}}]}], "doubts": ["Some of these results are doubtful; see the notes after them."], "notes_on_the_results": {"doubts": ["RuCl3I is lower as a quintet in r²SCAN-D4 (5 kJ/mol), but every method's values are for the singlet.", "RuCl2I2 is lower as a quintet in r²SCAN-D4 (3 kJ/mol), but every method's values are for the singlet."]}, "run_times": ["search over shapes, conformers and spins, with the learned potential OrbMol-v2, 4 runs (2 to 5 atoms): 7 to 47 s each on 4 vCPUs (AMD EPYC, Intel Xeon).", "ωB97X-D3(BJ) relaxations and vibrations, and single points in four functionals, in PySCF, 2 runs (5 atoms): 4,112 to 6,372 s each on 16 vCPUs (AMD EPYC, Intel Xeon).", "ωB97X-D3(BJ) relaxations and vibrations, and single points in four functionals, in PySCF, 2 runs (2 atoms): 8 to 11 s each on 4 vCPUs (AMD EPYC).", "search for a reaction's path, with the learned potential OrbMol-v2, 2 runs (7 atoms): 107 to 130 s each on 16 vCPUs (AMD EPYC, Intel Xeon).", "ωB97X-D3(BJ) saddle search and vibrations, and single points in four functionals, in PySCF (7 atoms): 9,565 s on 8 vCPUs (AMD EPYC).", "CCSD(T) in a triple-zeta basis, and MP2 in that and a quadruple-zeta one, in PySCF (5 atoms): 687 s on 8 vCPUs (AMD EPYC).", "CCSD(T) in a triple-zeta basis, and MP2 in that and a quadruple-zeta one, in PySCF, 2 runs (2 atoms): 4 to 5 s each on 4 vCPUs (AMD EPYC).", "CCSD(T) in a triple-zeta basis, and MP2 in that and a quadruple-zeta one, in PySCF (5 atoms): 1,237 s on 16 vCPUs (AMD EPYC)."]}